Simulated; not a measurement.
{"material": "Pnma NiGe(011) on I4/mmm BaO₂(110)", "family": "metals on semiconductors and insulators", "design": {"substrate": "BaO2", "film": "NiGe", "fit": 1}, "method": "One abrupt interface between two stoichiometric slabs in vacuum, at 0 K, with the film strained to the substrate. Indices are on the axes of each space group's standard setting. Each crystal was relaxed beforehand in r²SCAN+rVV10 in VASP. The learned potential PET-MAD ranked its faces and endings, and with D3 chose the arrangement, and but for magnetic metals and some other magnets set the film's thinning and inner displacements and each slab's far face, which DFT holds as they are. r²SCAN+rVV10 in our DFT code (PAW, 480 eV, dipole correction) relaxed up to 6 Å on each side of the interface, and the same atoms of each slab alone, for up to three pairs of endings. The values are those of the pair with the highest work of separation less the cost of its two cuts, which is the potential's less what the bare slabs gain in DFT. Band edges are those of the unstrained bulk crystals in HSE06, plus any spin–orbit shift from r²SCAN in VASP, lined up by the atoms' potentials in each slab's middle, and followed to the interface along any field there.", "check_against_measurements": {"summary": "The barriers were compared with published measurements on 249 pairs, whatever face was measured and with a pair's two barriers related by its measured gap, and were 0.45 eV off for electrons and 0.53 for holes (root mean square), with the largest misses on wide gaps. Their differences between two substrates under one metal beat predicting none, though for electrons only narrowly without the gaps of over 5 eV, but those between two metals on one substrate didn't: they were 0.44 eV off against 0.38, though 70% of those measured at 0.2 eV or more had the right sign. The works were compared with those of 62 pairs, mostly from liquid drops on ceramics or glass and then raised by 28% (the median by which the solid metals' calculated surface energies exceed their liquids' measured surface tensions), and were 0.76 J/m² too high on average, most of all on nitrides, SiC and diamond, and their differences were worse than predicting none (1.04 against 0.54 J/m²). The dipole is unchecked. Where two metals' barriers were calculated to differ by 0.65 eV or more, the measured difference was typically a third of that, so a ranking of metals is the calculation's, and may not hold in real contacts. The 25 electron barriers that were calculated at 0.6 eV or less, with 1.5 eV or more for holes, were 0.5 eV too low on average. About a fifth of the library was added after this comparison: most of its magnets, ordered alloys and semimetals, every crystal of over 24 atoms, and those with Pr, Nd or a noble gas. Eleven electron barriers with those metals, seven of them Cr's, were then 0.77 eV off, or 0.43 without Cr on BN, which was 2.2 eV too low. Three more were stopped unfinished.", "properties": {"electron barrier": {"bar": "missed, with an error in a change of substrate of 0.63 eV, against a bar of 0.40 and 1.31 for predicting no change", "least_change_taken_as_resolved": "0.65 eV"}, "hole barrier": {"bar": "missed, with an error in a change of substrate of 0.80 eV, against a bar of 0.40 and 1.71 for predicting no change", "least_change_taken_as_resolved": "0.8 eV"}}, "failed": {"a barrier's change between two metals on one substrate": "an error of 0.44 eV, against a bar of 0.40 and 0.38 for predicting no change", "work of separation": "an error in a change of 1.04 J/m², against a bar of 0.45 and 0.54 for predicting no change"}}, "known_limit": "Against measurements of liquid metals on crystals with a gap, this method's works of separation did worse than predicting no change. They are those of ideal, clean faces, and can be many times the measured ones, above all on diamond, SiC and nitrides. Our DFT code often warns that a k-mesh, which is shifted off Γ, lacks the crystal's symmetry. For 107 bulk crystals with that warning, the HSE06 gaps were within 0.1 eV of VASP's. Its effect on the slabs is untested.", "warnings": ["Nothing tests how far the two crystals would react in time, or whether this interface could be grown. Other faces, endings or oxygen contents can give very different values."], "caution": "Some of these results are doubtful; see the notes after them.", "substrate": {"formula": "BaO2", "space_group": "I4/mmm", "lattice_lengths_A": [3.79, 3.79, 6.813], "face": "(110)", "cells_in_the_ending": 1, "outer_planes_before_relaxing": "BaO₂, BaO₂ at 2.7 Å", "on_the_relaxed_bare_face": "each element's outermost atom lies at a depth of 0.0 Å for O and 0.0 Å for Ba", "hse06_gap_eV": 3.86, "r2scan_rvv10_gap_without_spin_orbit_coupling_eV": 2.68, "spin_orbit_coupling_included": true, "bare_ionisation_energy_eV": 4.48, "bare_electron_affinity_eV": 0.62}, "film": {"formula": "NiGe", "space_group": "Pnma", "lattice_lengths_A": [5.315, 3.426, 5.777], "face": "(011)", "cells_in_the_ending": 1, "outer_planes_before_relaxing": "Ge₂, Ni₂ at 0.8 Å, Ni₂ at 1.2 Å, Ge₂ at 2.0 Å", "on_the_relaxed_bare_face": "each element's outermost atom lies at a depth of 0.0 Å for Ge and 0.9 Å for Ni", "note": "The lattice lengths are the unstrained crystal's, and the bare levels the strained film's.", "bare_work_function_eV": 4.76}, "fit": "1 cell of NiGe(011) on 2 of BaO₂(110), with [100] along [1-10], in 36.5 Å² and 74 atoms; the film is strained by +1.4% and +0.9% in the plane and −0.9% along its normal", "values": {"electron_barrier_eV": 2.27, "hole_barrier_eV": 1.59, "work_of_separation_J_per_m2": 1.34, "shortest_distance_across_A": 1.71, "interface_dipole_eV": 1.87}, "standard_errors": {}, "definitions": {"electron_barrier_eV": "The substrate's conduction edge less the Fermi level.", "hole_barrier_eV": "The Fermi level less the substrate's valence edge.", "work_of_separation_J_per_m2": "The energy to part the interface into two relaxed slabs, with the film still strained.", "shortest_distance_across_A": "The shortest distance between an atom of the substrate and one of the film.", "interface_dipole_eV": "How far joining raises the film's levels against the substrate's, from where a common vacuum level puts them."}, "search": ["the learned potential PET-MAD, with D3's dispersion, relaxed 32 placings, and has a work of separation of 1.32 J/m² for this one", "BaO₂ ends, before relaxing and in one cell of its face, in BaO₂, BaO₂ at 2.7 Å", "NiGe ends, before relaxing and in one cell of its face, in Ge₂, Ni₂ at 0.8 Å, Ni₂ at 1.2 Å, Ge₂ at 2.0 Å"], "other_endings": [], "bonding": "shortest distance across 1.71 Å (Ge–O, the film's atom first); contacts within 1.17 times their covalent radii and 0.7 Å of both atoms' shortest: Ge–O 5.5 per nm² at 1.71–1.90 Å", "structure": {"cell_A": [[3.315, 4.213, 0.0], [-5.354, 4.213, 0.0], [0.0, 0.0, 43.2]], "symbols": "Ba O O Ba O O Ba O O Ba O O Ba O O Ba O O Ba O O Ba O O Ba O O Ba O O Ba O O Ba O O Ba O O Ba O O Ge Ge Ni Ni Ni Ni Ge Ge Ge Ge Ni Ni Ni Ni Ge Ge Ge Ge Ni Ni Ni Ni Ge Ge Ge Ge Ni Ni Ni Ni Ge Ge", "substrate_atoms": 42, "positions_from_the_learned_potential_A": [[-1.02, 4.21, 6.85], [-3.11, 5.86, 6.86], [1.08, 2.56, 6.86], [-3.7, 6.32, 9.49], [-0.44, 3.75, 9.46], [-1.6, 4.67, 9.47], [0.0, 0.0, 12.18], [-3.11, 5.86, 12.18], [1.07, 2.57, 12.18], [-3.7, 6.32, 14.86], [-0.43, 3.75, 14.86], [-1.61, 4.67, 14.86], [0.0, 0.0, 17.54], [-3.11, 5.86, 17.54], [1.07, 2.57, 17.54], [1.63, 2.12, 20.27], [-0.47, 3.79, 20.18], [-1.62, 4.69, 20.38], [-0.03, 0.06, 22.91], [-3.18, 4.21, 24.27], [1.03, 2.41, 22.62], [-2.04, 8.42, 6.85], [-2.09, 1.65, 6.86], [0.06, 6.77, 6.86], [0.64, 6.32, 9.49], [-4.77, 3.75, 9.46], [2.73, 4.67, 9.47], [-1.02, 4.21, 12.18], [1.22, 5.86, 12.18], [-3.26, 2.57, 12.18], [0.64, 6.32, 14.86], [-1.45, 7.96, 14.86], [2.73, 4.67, 14.86], [-1.02, 4.21, 17.54], [1.22, 5.86, 17.54], [0.05, 6.78, 17.54], [-2.65, 2.09, 20.2], [-1.44, 7.95, 20.26], [2.76, 4.65, 20.19], [-0.77, 4.0, 23.06], [1.22, 5.29, 24.26], [-2.17, 1.73, 22.93], [2.3, 3.01, 36.35], [-0.84, 4.53, 36.35], [-0.89, 6.7, 35.52], [0.17, 2.55, 35.53], [1.25, 4.96, 35.3], [-2.99, 5.08, 35.3], [0.2, 0.38, 34.65], [-2.09, 2.98, 34.65], [-1.9, 6.2, 33.5], [0.42, 3.64, 33.5], [0.34, 5.85, 32.78], [-4.06, 5.76, 32.78], [2.55, 4.02, 32.46], [-1.77, 4.04, 32.46], [-3.91, 3.63, 31.65], [-0.87, 1.99, 31.65], [-0.56, 5.16, 30.68], [1.75, 2.58, 30.67], [1.65, 4.76, 29.84], [-2.7, 4.76, 29.83], [-1.5, 7.17, 29.54], [-0.41, 3.02, 29.56], [-2.57, 2.58, 28.88], [0.45, 0.94, 28.81], [0.69, 4.19, 27.66], [-2.43, 5.84, 27.65], [2.93, 3.86, 26.96], [-1.5, 3.72, 27.09], [-0.28, 6.27, 26.91], [0.72, 2.02, 26.76], [-1.44, 1.64, 25.97], [-3.59, 4.17, 25.93]], "relaxed_positions_A": [[-1.02, 4.21, 6.85], [-3.11, 5.86, 6.86], [1.08, 2.56, 6.86], [-3.7, 6.32, 9.49], [-0.44, 3.75, 9.46], [-1.6, 4.67, 9.47], [0.0, 0.0, 12.18], [-3.11, 5.86, 12.18], [1.07, 2.57, 12.18], [-3.7, 6.32, 14.86], [-0.43, 3.75, 14.86], [-1.61, 4.67, 14.86], [0.0, 0.0, 17.54], [-3.11, 5.86, 17.54], [1.07, 2.57, 17.54], [1.63, 2.12, 20.25], [-0.47, 3.78, 20.18], [-1.61, 4.69, 20.39], [-0.04, 0.02, 22.89], [-3.15, 4.18, 24.24], [1.07, 2.41, 22.62], [-2.04, 8.42, 6.85], [-2.09, 1.65, 6.86], [0.06, 6.77, 6.86], [0.64, 6.32, 9.49], [-4.77, 3.75, 9.46], [2.73, 4.67, 9.47], [-1.02, 4.21, 12.18], [1.22, 5.86, 12.18], [-3.26, 2.57, 12.18], [0.64, 6.32, 14.86], [-1.45, 7.96, 14.86], [2.73, 4.67, 14.86], [-1.02, 4.21, 17.54], [1.22, 5.86, 17.54], [0.05, 6.78, 17.54], [-2.65, 2.09, 20.2], [-1.44, 7.94, 20.26], [2.75, 4.65, 20.21], [-0.76, 3.99, 23.02], [1.2, 5.25, 24.27], [-2.15, 1.69, 22.95], [2.3, 3.04, 36.35], [-0.83, 4.56, 36.36], [-0.89, 6.73, 35.53], [0.18, 2.58, 35.53], [1.26, 4.99, 35.31], [-2.98, 5.12, 35.31], [0.2, 0.41, 34.66], [-2.09, 3.01, 34.66], [-1.9, 6.23, 33.51], [0.43, 3.68, 33.51], [0.34, 5.88, 32.79], [-4.06, 5.79, 32.79], [2.56, 4.06, 32.46], [-1.76, 4.07, 32.46], [-3.91, 3.66, 31.66], [-0.86, 2.02, 31.66], [-0.56, 5.2, 30.67], [1.74, 2.62, 30.67], [1.65, 4.79, 29.83], [-2.71, 4.8, 29.83], [-1.5, 7.21, 29.54], [-0.41, 3.06, 29.56], [-2.57, 2.63, 28.86], [0.45, 0.98, 28.78], [0.71, 4.19, 27.62], [-2.41, 5.86, 27.62], [2.96, 3.88, 26.92], [-1.48, 3.73, 27.05], [-0.27, 6.29, 26.9], [0.73, 2.03, 26.72], [-1.43, 1.65, 25.94], [-3.56, 4.18, 25.89]], "largest_force_eV_per_A": 0.057}, "notes_on_the_results": {"warnings": ["The joined cell has rearranged, moving an atom of O in BaO₂ by 2.1 Å, and another search could end elsewhere.", "The crystals have begun to react or mix, and the values include that. These atoms have lost at least half of their shortest bonds to their own crystal, and are bonded to the other: 1 O of BaO₂ (from O to Ge)."]}, "run_times": ["structure search with the learned potential PET-MAD and D3 (74 atoms): 225 s on 16 vCPUs (AMD EPYC).", "r²SCAN+rVV10 potentials and edges of a bulk crystal in our DFT code (3 atoms): 4 s on 16 vCPUs (Intel Xeon).", "HSE06 band edges of a bulk crystal in our DFT code (3 atoms): 8 s on 16 vCPUs (AMD EPYC).", "r²SCAN+rVV10 relaxation of a slab in our DFT code, 3 runs (32 to 74 atoms): 49 to 399 s each on 16 vCPUs (AMD EPYC, Intel Xeon).", "r²SCAN+rVV10 single point of a slab in our DFT code, 3 runs (32 to 74 atoms): 27 to 156 s each on 16 vCPUs (AMD EPYC)."]}